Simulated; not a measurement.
{"property": "binding of a point defect to a dislocation", "host": "Ta", "host_structure": "bcc", "dislocation": "⟨100⟩ edge dislocation", "burgers_vector": "⟨100⟩, 3.28 Å long", "line": "⟨011⟩", "glide_plane": "{011}", "defect": "Os in place of Ta", "series": ["Substitutes for Ta, and its vacancy, at the ⟨100⟩ edge dislocation in Ta, by defect", "Os in place of Ta at the dislocations of Ta, by dislocation", "Substitutional Os at the ⟨100⟩ edge dislocation in bcc elements, by host"], "definition": "The defect's energy in the perfect crystal less that at its best place found at the core, each over the same cell without it, so that a positive value means attraction. The defect is defined by the atoms added and removed, and may take any shape.", "cell": "A periodic cell of 408 atoms, 9.3 Å long along the line, has two straight dislocations of opposite sign. Each lies 19 Å from the nearest other, and the cell was strained to cancel its mean normal stresses across the line, which leaves shear stresses of up to 0.1 GPa. One dislocation takes the defect.", "method": "Plane-wave PAW DFT in our DFT code, at 0 K, with no vibrations or spin–orbit coupling. Every run has a cutoff of 330 eV (the middle of its fade, and below the program's default for many elements), with our DFT code's larger frozen core for Ta, and Gaussian smearing of 0.25 eV. PBEsol relaxed the structures, at its own lattice. The values in r²SCAN and RPBE are single points on those, scaled to each one's own volume. Each supercell's energy follows our DFT code's search for lower electronic states, magnetic ones included. The reference is a perfect supercell of 252 atoms with the same length along the line. Forces are under 0.02 eV/Å, with the atoms over 11 Å across the line from the defect held, on a 1×1×2 k-mesh that is shifted by a quarter step. Half-shifted meshes of 2×2×7 and 3×3×7 in the two cells, run from the same moments with no new search, change PBEsol's binding by +0.00 eV, which is added to each method's value. They also decide between places within 0.08 eV.", "search": "At the core the learned potential PET-MAD made 47 relaxations, from unlike sites and from random leaps. DFT relaxed 4 structures: the lowest of those and some sites picked for their strain or bonding. The perfect crystal was searched likewise, with 1 in DFT.", "known_errors": "This kind of calculation narrowly missed its check against measurements. r²SCAN gave 9 of 13 bindings within a factor of 1.5 (median error 18%), while H in Al, N in Fe, O in Ta and Ag in Al were 36 to 70% too weak. Differences between like cases had 13 of 16 signs right, but a median error of 53%, where 50% was allowed. That covers only the hosts Al, Fe, Ni, Cu, Ag, Ta and W. In a test with embedded-atom potentials, this cell bound a vacancy 25% more strongly in W and 1% more strongly in Fe than a cell over twice as wide. In 5 DFT repeats, a line at least half as long again changed the binding by 0.015 eV (3%) on average. In 11 random cases, a search twice as wide and from another seed changed none by over 0.03 eV (3%). On nine bindings in Al, Cu, Mo and W, eight of them in smaller cells, r²SCAN in VASP differed by 0.012 eV (2%) on average, and by at most 0.035 eV (9%). On 27 in Al, Nb and Ta it differed by 0.029 eV (4%) on average, and most for Fe, whose moments differed too: by 0.12 eV (14%) in Ta, and by 0.23 eV in Nb, where our DFT code found no binding. In 58 tests of r²SCAN, PBEsol and RPBE on small cells, these settings gave forces within 0.5% of those at 600 eV with the default cores.", "binding_energy_eV": {"PBEsol": 0.56, "r²SCAN": 0.62, "RPBE": 0.63}, "agreement": "All find attraction. They span 0.07 eV, or 12% of their mean size.", "second_code": {"about": "r²SCAN single points on the same structures and k-points, in VASP at 520 eV with its own PAW files and from the same starting moments, without the finer meshes' correction.", "binding_eV": {"VASP": 0.63, "our DFT code": 0.62}}, "by_place": {"about": "PBEsol's binding at each unlike place that it relaxed, on the relaxations' mesh, plus the finer meshes' change of the best place's binding. So the other rows can be 0.1 eV off.", "columns": ["x from the core's middle (Å)", "y", "the clean site's volume (% over the crystal's)", "nearest atoms", "binding (eV)"], "rows": [[0.3, -1.2, -9.6, "11 Ta at 2.59–3.16 Å", 0.56], [-1.1, -1.2, -3.0, "11 Ta at 2.60–3.19 Å", 0.45], [-13.6, -0.2, 0.0, "14 Ta at 2.77–3.31 Å", -0.03, "between the dislocations"], [1.2, 1.6, 23.6, "10 Ta at 2.61–3.22 Å", -0.69]]}, "structures_in_PBEsol": {"about": "Of the main states. Atoms are given in Å from the guest, with z along the line, and at the core y normal to {011}. The crystal's nearest neighbours are 2.84 Å apart. A Löwdin charge depends on its basis, and suits only a comparison of the two places.", "clean_core": {"atoms_unlike_the_crystal's_by_common_neighbour_analysis_in_4.64_ang_of_line": {"other": 10}}, "at_the_core": {"ang_from_the_core's_middle": 1.3, "side": "the extra half-plane's (compressed)", "clean_site's_Voronoi_volume_percent_over_the_crystal's": -9.6, "nearest_atoms": "11 Ta at 2.59–3.16 Å", "ang_off_its_site": 0.06, "host_atoms_that_moved_over_0.3_bonds": 0, "Lowdin_charge_e": 0.23, "moment_added_to_the_cell_muB": 0.0, "atoms": ["Os 0.00 0.00 0.00", "Ta -1.55 -2.08 0.00", "Ta 1.60 -2.07 0.00", "Ta 0.44 2.58 -0.01", "Ta -1.35 0.30 2.26", "Ta -1.35 0.30 -2.26", "Ta 1.41 0.37 2.25", "Ta 1.41 0.37 -2.25", "Ta -2.83 0.59 0.00", "Ta 2.92 0.53 0.00", "Ta 0.04 -2.14 2.32", "Ta 0.03 -2.14 -2.33"]}, "in_the_perfect_crystal": {"nearest_atoms": "14 Ta at 2.78–3.30 Å", "ang_off_its_site": 0.0, "host_atoms_that_moved_over_0.3_bonds": 0, "Lowdin_charge_e": 0.25, "moment_added_to_the_cell_muB": 0.0, "atoms": ["Os 0.00 0.00 0.00", "Ta 1.60 2.27 0.00", "Ta -1.60 -2.27 0.00", "Ta -1.61 2.27 0.00", "Ta 1.61 -2.27 0.00", "Ta 1.61 0.00 2.28", "Ta -1.61 0.00 -2.28", "Ta 1.61 0.00 -2.28", "Ta -1.61 0.00 2.28", "Ta 3.30 0.00 0.00", "Ta -3.30 0.00 0.00", "Ta 0.00 2.33 2.33", "Ta 0.00 -2.33 -2.33", "Ta 0.00 2.33 -2.34", "Ta 0.00 -2.33 2.34"]}}, "run_times": ["PBEsol relaxation of the host alone in the dipole's cell, with a search for lower electronic states, in our DFT code (408 atoms): 94 s on one H100.", "a search of a defect's sites and shapes, with the learned potential PET-MAD, 2 runs (252 to 408 atoms): 131 to 277 s each on 16 vCPUs (AMD EPYC).", "PBEsol relaxation of the defect in the dipole's cell, with a search for lower electronic states, in our DFT code, 4 runs (408 atoms): 92 to 118 s each on one H100.", "PBEsol single point of the host alone in the dipole's cell, on a finer mesh, in our DFT code (408 atoms): 31 s on one H100.", "PBEsol single point of the defect in the dipole's cell, on a finer mesh, in our DFT code (408 atoms): 33 s on one H100.", "r²SCAN single point of the defect in the dipole's cell, with a search for lower electronic states, in our DFT code (408 atoms): 134 s on one H100.", "r²SCAN single point of the host alone in the dipole's cell, with a search for lower electronic states, in our DFT code (408 atoms): 131 s on one H100.", "RPBE single point of the defect in the dipole's cell, with a search for lower electronic states, in our DFT code (408 atoms): 72 s on one H100.", "RPBE single point of the host alone in the dipole's cell, with a search for lower electronic states, in our DFT code (408 atoms): 87 s on one H100.", "PBEsol relaxation of the host alone in the perfect supercell, with a search for lower electronic states, in our DFT code (252 atoms): 33 s on one H100.", "PBEsol relaxation of the defect in the perfect supercell, with a search for lower electronic states, in our DFT code (252 atoms): 36 s on one H100.", "PBEsol single point of the host alone in the perfect supercell, on a finer mesh, in our DFT code (252 atoms): 27 s on one H100.", "PBEsol single point of the defect in the perfect supercell, on a finer mesh, in our DFT code (252 atoms): 23 s on one H100.", "r²SCAN single point of the defect in the perfect supercell, with a search for lower electronic states, in our DFT code (252 atoms): 55 s on one H100.", "r²SCAN single point of the host alone in the perfect supercell, with a search for lower electronic states, in our DFT code (252 atoms): 57 s on one H100.", "RPBE single point of the defect in the perfect supercell, with a search for lower electronic states, in our DFT code (252 atoms): 32 s on one H100.", "RPBE single point of the host alone in the perfect supercell, with a search for lower electronic states, in our DFT code (252 atoms): 38 s on one H100."]}